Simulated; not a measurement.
{"material": "F-43m GaN(110) on P6₃/mmc BN(0001)", "family": "junctions of semiconductors and insulators", "design": {"substrate": "BN", "film": "GaN F-43m", "fit": 1}, "method": "One abrupt interface between two stoichiometric slabs in vacuum, at 0 K, with the film strained to the substrate. Indices are on the axes of each space group's standard setting. Each crystal was relaxed beforehand in r²SCAN+rVV10 in VASP. The learned potential PET-MAD ranked its faces and endings, and with D3 chose the arrangement, and but for magnetic metals and some other magnets set the film's thinning and inner displacements and each slab's far face, which DFT holds as they are. r²SCAN+rVV10 in our DFT code (PAW, 480 eV, dipole correction) relaxed up to 6 Å on each side of the interface, and the same atoms of each slab alone, for up to three pairs of endings. The values are those of the pair with the highest work of separation less the cost of its two cuts, which is the potential's less what the bare slabs gain in DFT. Band edges are those of the unstrained bulk crystals in HSE06, plus any spin–orbit shift from r²SCAN in VASP, lined up by the atoms' potentials in each slab's middle, and followed to the interface along any field there.", "check_against_measurements": {"summary": "The valence offsets were compared with published measurements on 103 pairs, whatever face was measured, and the conduction offsets on 40, many of them derived from measured gaps. They were 0.91 and 0.93 eV off (root mean square). Half of the valence offsets were within 0.38 eV, but 19 missed by over 1 eV, and the worst by 3.9 eV. Sorted afterwards, those with a face that is said to be made neutral by a partly filled plane, or with a warning of a field, did no better than predicting no change, and those with a gap of over 6 eV were about 1.2 eV off. The work and the dipole are unchecked. About a fifth of the library was added after this comparison: most of its magnets, ordered alloys and semimetals, every crystal of over 24 atoms, and those with Pr, Nd or a noble gas.", "properties": {"valence offset": {"bar": "missed, with a mean error in a change of 0.92 eV, against a bar of 0.35 and 1.76 for predicting no change", "least_change_taken_as_resolved": "0.95 eV"}, "conduction offset": {"bar": "missed, with a mean error in a change of 0.70 eV, against a bar of 0.35 and 1.42 for predicting no change", "least_change_taken_as_resolved": "0.95 eV"}}}, "known_limit": "Our DFT code often warns that a k-mesh, which is shifted off Γ, lacks the crystal's symmetry. For 107 bulk crystals with that warning, the HSE06 gaps were within 0.1 eV of VASP's. Its effect on the slabs is untested.", "warnings": ["Nothing tests how far the two crystals would react in time, or whether this interface could be grown. Other faces, endings or oxygen contents can give very different values."], "substrate": {"formula": "BN", "space_group": "P6_3/mmc", "lattice_lengths_A": [2.502, 2.502, 6.471], "face": "(0001)", "cells_in_the_ending": 1, "outer_planes_before_relaxing": "BN, BN at 3.2 Å", "on_the_relaxed_bare_face": "each element's outermost atom lies at a depth of 0.0 Å for B and 0.0 Å for N", "hse06_gap_eV": 5.52, "r2scan_rvv10_gap_without_spin_orbit_coupling_eV": 4.72, "spin_orbit_coupling_included": false, "bare_ionisation_energy_eV": 6.58, "bare_electron_affinity_eV": 1.06}, "film": {"formula": "GaN", "space_group": "F-43m", "lattice_lengths_A": [4.497, 4.497, 4.497], "face": "(110)", "cells_in_the_ending": 1, "outer_planes_before_relaxing": "GaN, GaN at 1.6 Å", "on_the_relaxed_bare_face": "each element's outermost atom lies at a depth of 0.0 Å for N and 0.2 Å for Ga", "note": "The lattice lengths are the unstrained crystal's, and the bare levels the strained film's.", "hse06_gap_eV": 3.0, "r2scan_rvv10_gap_without_spin_orbit_coupling_eV": 2.14, "spin_orbit_coupling_included": true, "bare_ionisation_energy_eV": 6.62, "bare_electron_affinity_eV": 3.61}, "fit": "4 cells of GaN(110) on 10 of BN(0001), with [001] along [1-100], in 54.2 Å² and 216 atoms; the film is strained by −1.6% and −3.6% in the plane and +1.9% along its normal", "values": {"valence_offset_eV": 0.3, "conduction_offset_eV": -2.22, "work_of_separation_J_per_m2": 0.37, "shortest_distance_across_A": 3.21, "interface_dipole_eV": 0.33, "alignment": "straddling (type I), with the lower conduction edge in GaN and the higher valence edge in GaN"}, "standard_errors": {}, "definitions": {"valence_offset_eV": "The film's valence edge less the substrate's.", "conduction_offset_eV": "The film's conduction edge less the substrate's.", "work_of_separation_J_per_m2": "The energy to part the interface into two relaxed slabs, with the film still strained.", "shortest_distance_across_A": "The shortest distance between an atom of the substrate and one of the film.", "interface_dipole_eV": "How far joining raises the film's levels against the substrate's, from where a common vacuum level puts them."}, "search": ["the learned potential PET-MAD, with D3's dispersion, relaxed 32 placings, and has a work of separation of 0.37 J/m² for this one", "BN ends, before relaxing and in one cell of its face, in BN, BN at 3.2 Å", "GaN ends, before relaxing and in one cell of its face, in GaN, GaN at 1.6 Å"], "other_endings": [], "bonding": "shortest distance across 3.21 Å (N–N, the film's atom first); contacts within 1.17 times their covalent radii and 0.7 Å of both atoms' shortest: none", "structure": {"cell_A": [[0.0, 4.334, 0.0], [-12.511, 0.0, 0.0], [0.0, 0.0, 51.2]], "symbols": "B N B N B N B N B N B N B N B N B N B N B N B N B N B N B N B N B N B N B N B N B N B N B N B N B N B N B N B N B N B N B N B N B N B N B N B N B N B N B N B N B N B N B N B N B N B N B N B N B N B N B N B N B N B N B N B N B N B N B N B N Ga N Ga N Ga N Ga N Ga N Ga N Ga N Ga N Ga N Ga N Ga N Ga N Ga N Ga N Ga N Ga N Ga N Ga N Ga N Ga N Ga N Ga N Ga N Ga N Ga N Ga N Ga N Ga N Ga N Ga N Ga N Ga N Ga N Ga N Ga N Ga N Ga N Ga N Ga N Ga N Ga N Ga N Ga N Ga N Ga N Ga N Ga N Ga N", "substrate_atoms": 120, "positions_from_the_learned_potential_A": [[-9.99, 1.44, 6.78], [-8.74, 0.72, 6.78], [-8.77, 0.71, 10.1], [-10.02, 1.44, 10.1], [-10.01, 1.44, 13.47], [-8.76, 0.72, 13.47], [-8.76, 0.72, 16.7], [-10.01, 1.44, 16.7], [-10.01, 1.46, 20.06], [-8.76, 0.74, 20.07], [-8.78, 0.77, 23.48], [-10.03, 1.49, 23.45], [-11.24, 3.61, 6.78], [-9.99, 2.89, 6.78], [-10.02, 2.88, 10.1], [-11.27, 3.6, 10.1], [-11.26, 3.61, 13.47], [-10.01, 2.89, 13.47], [-10.01, 2.89, 16.7], [-11.26, 3.61, 16.7], [-11.26, 3.63, 20.05], [-10.01, 2.91, 20.06], [-10.03, 2.94, 23.43], [-11.28, 3.66, 23.37], [-7.49, 1.44, 6.78], [-6.24, 0.72, 6.78], [-6.27, 0.71, 10.1], [-7.52, 1.44, 10.1], [-7.51, 1.44, 13.47], [-6.26, 0.72, 13.47], [-6.26, 0.72, 16.7], [-7.51, 1.44, 16.7], [-7.51, 1.46, 20.07], [-6.26, 0.74, 20.07], [-6.28, 0.77, 23.49], [-7.53, 1.49, 23.49], [-8.74, 3.61, 6.78], [-7.49, 2.89, 6.78], [-7.52, 2.88, 10.1], [-8.77, 3.6, 10.1], [-8.76, 3.61, 13.47], [-7.51, 2.89, 13.47], [-7.51, 2.89, 16.7], [-8.76, 3.61, 16.7], [-8.76, 3.63, 20.07], [-7.51, 2.91, 20.07], [-7.53, 2.94, 23.48], [-8.78, 3.66, 23.45], [-4.99, 1.44, 6.78], [-3.74, 0.72, 6.78], [-3.76, 0.71, 10.1], [-5.01, 1.44, 10.1], [-5.0, 1.44, 13.47], [-3.75, 0.72, 13.47], [-3.75, 0.72, 16.7], [-5.0, 1.44, 16.7], [-5.0, 1.46, 20.07], [-3.75, 0.74, 20.06], [-3.78, 0.77, 23.45], [-5.03, 1.49, 23.48], [-6.24, 3.61, 6.78], [-4.99, 2.89, 6.78], [-5.01, 2.88, 10.1], [-6.27, 3.6, 10.1], [-6.26, 3.61, 13.47], [-5.0, 2.89, 13.47], [-5.0, 2.89, 16.7], [-6.26, 3.61, 16.7], [-6.26, 3.63, 20.07], [-5.01, 2.91, 20.06], [-5.02, 2.94, 23.45], [-6.28, 3.66, 23.47], [-2.49, 1.44, 6.78], [-1.23, 0.72, 6.78], [-1.26, 0.71, 10.1], [-2.51, 1.44, 10.1], [-2.5, 1.44, 13.47], [-1.25, 0.72, 13.47], [-1.25, 0.72, 16.7], [-2.5, 1.44, 16.7], [-2.5, 1.46, 20.05], [-1.25, 0.74, 20.04], [-1.27, 0.77, 23.41], [-2.52, 1.49, 23.43], [-3.74, 3.61, 6.78], [-2.49, 2.89, 6.78], [-2.51, 2.88, 10.1], [-3.76, 3.6, 10.1], [-3.75, 3.61, 13.47], [-2.5, 2.89, 13.47], [-2.5, 2.89, 16.7], [-3.75, 3.61, 16.7], [-3.75, 3.63, 20.06], [-2.5, 2.91, 20.05], [-2.52, 2.94, 23.39], [-3.77, 3.66, 23.4], [-12.49, 1.44, 6.78], [-11.24, 0.72, 6.78], [-11.27, 0.71, 10.1], [-0.01, 1.44, 10.1], [0.0, 1.44, 13.47], [-11.26, 0.72, 13.47], [-11.26, 0.72, 16.7], [0.0, 1.44, 16.7], [-0.0, 1.46, 20.05], [-11.26, 0.74, 20.05], [-11.28, 0.77, 23.43], [-0.02, 1.49, 23.42], [-1.23, 3.61, 6.78], [-12.49, 2.89, 6.78], [-0.01, 2.88, 10.1], [-1.26, 3.6, 10.1], [-1.25, 3.61, 13.47], [0.0, 2.89, 13.47], [0.0, 2.89, 16.7], [-1.25, 3.61, 16.7], [-1.25, 3.63, 20.05], [-0.0, 2.91, 20.04], [-0.02, 2.94, 23.37], [-1.27, 3.66, 23.34], [-10.78, 0.84, 44.19], [-12.34, 1.76, 44.42], [-9.22, 2.82, 42.8], [-10.78, 3.91, 42.76], [-10.78, 0.65, 41.12], [-9.22, 1.76, 41.15], [-9.22, 2.8, 39.53], [-10.78, 3.91, 39.53], [-10.78, 0.64, 37.91], [-9.22, 1.75, 37.91], [-12.35, 2.8, 36.29], [-10.78, 3.91, 36.29], [-10.78, 0.64, 34.67], [-12.35, 1.75, 34.67], [-9.22, 2.8, 33.05], [-10.78, 3.91, 33.05], [-10.78, 0.64, 31.43], [-9.22, 1.74, 31.43], [-9.22, 2.81, 29.84], [-10.78, 3.92, 29.81], [-10.78, 0.64, 28.17], [-9.22, 1.74, 28.2], [-9.21, 3.01, 26.79], [-10.78, 3.93, 26.53], [-1.4, 0.84, 44.19], [-2.96, 1.76, 44.42], [-12.35, 2.82, 42.8], [-1.4, 3.91, 42.76], [-1.4, 0.65, 41.12], [-12.35, 1.76, 41.15], [-12.35, 2.8, 39.53], [-1.4, 3.91, 39.53], [-1.4, 0.64, 37.91], [-12.35, 1.75, 37.91], [-2.96, 2.8, 36.29], [-1.4, 3.91, 36.29], [-1.4, 0.64, 34.67], [-2.96, 1.75, 34.67], [-12.35, 2.8, 33.05], [-1.4, 3.91, 33.05], [-1.4, 0.64, 31.43], [-12.34, 1.74, 31.43], [-12.34, 2.81, 29.84], [-1.4, 3.92, 29.81], [-1.4, 0.64, 28.17], [-12.34, 1.74, 28.2], [-12.34, 3.01, 26.78], [-1.4, 3.93, 26.53], [-4.52, 0.84, 44.19], [-6.09, 1.76, 44.42], [-2.96, 2.82, 42.8], [-4.53, 3.91, 42.76], [-4.52, 0.65, 41.12], [-2.96, 1.76, 41.15], [-2.96, 2.8, 39.53], [-4.53, 3.91, 39.53], [-4.53, 0.64, 37.91], [-2.96, 1.75, 37.91], [-6.09, 2.8, 36.29], [-4.53, 3.91, 36.29], [-4.53, 0.64, 34.67], [-6.09, 1.75, 34.67], [-2.96, 2.8, 33.05], [-4.53, 3.91, 33.05], [-4.52, 0.64, 31.43], [-2.96, 1.74, 31.43], [-2.96, 2.81, 29.84], [-4.52, 3.92, 29.81], [-4.52, 0.64, 28.17], [-2.96, 1.74, 28.2], [-2.96, 3.01, 26.78], [-4.53, 3.93, 26.53], [-7.65, 0.84, 44.19], [-9.22, 1.76, 44.42], [-6.09, 2.82, 42.8], [-7.65, 3.91, 42.76], [-7.65, 0.65, 41.12], [-6.09, 1.76, 41.15], [-6.09, 2.8, 39.53], [-7.65, 3.91, 39.53], [-7.65, 0.64, 37.91], [-6.09, 1.75, 37.91], [-9.22, 2.8, 36.29], [-7.65, 3.91, 36.29], [-7.65, 0.64, 34.67], [-9.22, 1.75, 34.67], [-6.09, 2.8, 33.05], [-7.65, 3.91, 33.05], [-7.65, 0.64, 31.43], [-6.09, 1.74, 31.43], [-6.09, 2.81, 29.84], [-7.65, 3.92, 29.81], [-7.65, 0.64, 28.17], [-6.09, 1.74, 28.21], [-6.09, 3.01, 26.79], [-7.65, 3.93, 26.54]], "relaxed_positions_A": [[-9.99, 1.44, 6.78], [-8.74, 0.72, 6.78], [-8.77, 0.71, 10.1], [-10.02, 1.44, 10.1], [-10.01, 1.44, 13.47], [-8.76, 0.72, 13.47], [-8.76, 0.72, 16.7], [-10.01, 1.44, 16.7], [-10.01, 1.46, 20.05], [-8.76, 0.74, 20.06], [-8.77, 0.77, 23.43], [-10.03, 1.5, 23.42], [-11.24, 3.61, 6.78], [-9.99, 2.89, 6.78], [-10.02, 2.88, 10.1], [-11.27, 3.6, 10.1], [-11.26, 3.61, 13.47], [-10.01, 2.89, 13.47], [-10.01, 2.89, 16.7], [-11.26, 3.61, 16.7], [-11.26, 3.63, 20.05], [-10.01, 2.91, 20.05], [-10.03, 2.94, 23.38], [-11.28, 3.66, 23.33], [-7.49, 1.44, 6.78], [-6.24, 0.72, 6.78], [-6.27, 0.71, 10.1], [-7.52, 1.44, 10.1], [-7.51, 1.44, 13.47], [-6.26, 0.72, 13.47], [-6.26, 0.72, 16.7], [-7.51, 1.44, 16.7], [-7.51, 1.46, 20.06], [-6.26, 0.74, 20.06], [-6.27, 0.77, 23.44], [-7.52, 1.5, 23.44], [-8.74, 3.61, 6.78], [-7.49, 2.89, 6.78], [-7.52, 2.88, 10.1], [-8.77, 3.6, 10.1], [-8.76, 3.61, 13.47], [-7.51, 2.89, 13.47], [-7.51, 2.89, 16.7], [-8.76, 3.61, 16.7], [-8.76, 3.63, 20.06], [-7.51, 2.91, 20.06], [-7.52, 2.94, 23.42], [-8.78, 3.66, 23.4], [-4.99, 1.44, 6.78], [-3.74, 0.72, 6.78], [-3.76, 0.71, 10.1], [-5.01, 1.44, 10.1], [-5.0, 1.44, 13.47], [-3.75, 0.72, 13.47], [-3.75, 0.72, 16.7], [-5.0, 1.44, 16.7], [-5.01, 1.46, 20.06], [-3.75, 0.74, 20.05], [-3.77, 0.77, 23.41], [-5.02, 1.49, 23.43], [-6.24, 3.61, 6.78], [-4.99, 2.89, 6.78], [-5.01, 2.88, 10.1], [-6.27, 3.6, 10.1], [-6.26, 3.61, 13.47], [-5.0, 2.89, 13.47], [-5.0, 2.89, 16.7], [-6.26, 3.61, 16.7], [-6.26, 3.63, 20.06], [-5.0, 2.91, 20.06], [-5.02, 2.94, 23.4], [-6.27, 3.66, 23.42], [-2.49, 1.44, 6.78], [-1.23, 0.72, 6.78], [-1.26, 0.71, 10.1], [-2.51, 1.44, 10.1], [-2.5, 1.44, 13.47], [-1.25, 0.72, 13.47], [-1.25, 0.72, 16.7], [-2.5, 1.44, 16.7], [-2.5, 1.46, 20.04], [-1.25, 0.74, 20.04], [-1.27, 0.77, 23.38], [-2.52, 1.5, 23.41], [-3.74, 3.61, 6.78], [-2.49, 2.89, 6.78], [-2.51, 2.88, 10.1], [-3.76, 3.6, 10.1], [-3.75, 3.61, 13.47], [-2.5, 2.89, 13.47], [-2.5, 2.89, 16.7], [-3.75, 3.61, 16.7], [-3.75, 3.63, 20.05], [-2.5, 2.91, 20.04], [-2.52, 2.94, 23.35], [-3.77, 3.66, 23.36], [-12.49, 1.44, 6.78], [-11.24, 0.72, 6.78], [-11.27, 0.71, 10.1], [-0.01, 1.44, 10.1], [0.0, 1.44, 13.47], [-11.26, 0.72, 13.47], [-11.26, 0.72, 16.7], [0.0, 1.44, 16.7], [0.0, 1.46, 20.04], [-11.26, 0.74, 20.04], [-11.28, 0.77, 23.39], [-0.02, 1.49, 23.4], [-1.23, 3.61, 6.78], [-12.49, 2.89, 6.78], [-0.01, 2.88, 10.1], [-1.26, 3.6, 10.1], [-1.25, 3.61, 13.47], [0.0, 2.89, 13.47], [0.0, 2.89, 16.7], [-1.25, 3.61, 16.7], [-1.25, 3.63, 20.04], [-0.0, 2.91, 20.04], [-0.02, 2.94, 23.33], [-1.27, 3.66, 23.31], [-10.78, 0.84, 44.17], [-12.34, 1.76, 44.4], [-9.22, 2.81, 42.78], [-10.78, 3.91, 42.74], [-10.78, 0.64, 41.1], [-9.22, 1.75, 41.13], [-9.22, 2.8, 39.51], [-10.78, 3.91, 39.51], [-10.78, 0.63, 37.89], [-9.22, 1.74, 37.89], [-12.34, 2.8, 36.27], [-10.78, 3.91, 36.27], [-10.78, 0.63, 34.65], [-12.34, 1.74, 34.65], [-9.22, 2.8, 33.03], [-10.78, 3.91, 33.03], [-10.78, 0.63, 31.41], [-9.22, 1.74, 31.41], [-9.22, 2.8, 29.8], [-10.78, 3.91, 29.79], [-10.78, 0.63, 28.14], [-9.21, 1.73, 28.17], [-9.21, 2.99, 26.72], [-10.78, 3.92, 26.51], [-1.39, 0.84, 44.17], [-2.96, 1.76, 44.4], [-12.34, 2.81, 42.78], [-1.4, 3.91, 42.74], [-1.4, 0.64, 41.1], [-12.34, 1.75, 41.13], [-12.34, 2.8, 39.51], [-1.4, 3.91, 39.51], [-1.4, 0.63, 37.89], [-12.34, 1.74, 37.89], [-2.96, 2.8, 36.27], [-1.4, 3.91, 36.27], [-1.4, 0.63, 34.65], [-2.96, 1.74, 34.65], [-12.34, 2.8, 33.03], [-1.4, 3.91, 33.03], [-1.4, 0.63, 31.41], [-12.34, 1.74, 31.41], [-12.34, 2.8, 29.8], [-1.39, 3.91, 29.79], [-1.4, 0.63, 28.13], [-12.34, 1.73, 28.17], [-12.34, 2.99, 26.72], [-1.39, 3.92, 26.5], [-4.52, 0.84, 44.17], [-6.09, 1.76, 44.4], [-2.96, 2.81, 42.78], [-4.52, 3.91, 42.74], [-4.52, 0.64, 41.1], [-2.96, 1.75, 41.13], [-2.96, 2.8, 39.51], [-4.52, 3.91, 39.51], [-4.52, 0.63, 37.89], [-2.96, 1.74, 37.89], [-6.09, 2.8, 36.27], [-4.52, 3.91, 36.27], [-4.52, 0.63, 34.65], [-6.09, 1.74, 34.65], [-2.96, 2.8, 33.03], [-4.52, 3.91, 33.03], [-4.52, 0.63, 31.41], [-2.96, 1.74, 31.41], [-2.96, 2.8, 29.8], [-4.52, 3.91, 29.79], [-4.52, 0.63, 28.14], [-2.96, 1.73, 28.17], [-2.96, 2.99, 26.72], [-4.52, 3.92, 26.51], [-7.65, 0.84, 44.17], [-9.21, 1.76, 44.4], [-6.09, 2.81, 42.78], [-7.65, 3.91, 42.74], [-7.65, 0.64, 41.1], [-6.09, 1.75, 41.13], [-6.09, 2.8, 39.51], [-7.65, 3.91, 39.51], [-7.65, 0.63, 37.89], [-6.09, 1.74, 37.89], [-9.22, 2.8, 36.27], [-7.65, 3.91, 36.27], [-7.65, 0.63, 34.65], [-9.22, 1.74, 34.65], [-6.09, 2.8, 33.03], [-7.65, 3.91, 33.03], [-7.65, 0.63, 31.41], [-6.09, 1.74, 31.41], [-6.09, 2.8, 29.8], [-7.65, 3.91, 29.79], [-7.65, 0.63, 28.14], [-6.09, 1.73, 28.17], [-6.09, 2.99, 26.73], [-7.65, 3.92, 26.51]], "largest_force_eV_per_A": 0.077}, "run_times": ["structure search with the learned potential PET-MAD and D3 (216 atoms): 656 s on 16 vCPUs (AMD EPYC).", "r²SCAN+rVV10 potentials and edges of a bulk crystal in our DFT code, 2 runs (2 to 4 atoms): 3 to 6 s each on 16 vCPUs (AMD EPYC).", "HSE06 band edges of a bulk crystal in our DFT code, 2 runs (2 to 4 atoms): 4 s each on 16 vCPUs (AMD EPYC).", "r²SCAN+rVV10 relaxation of a slab in our DFT code, 3 runs (96 to 216 atoms): 57 to 328 s each on 16 vCPUs (AMD EPYC, Intel Xeon).", "r²SCAN+rVV10 single point of a slab in our DFT code, 3 runs (96 to 216 atoms): 32 to 204 s each on 16 vCPUs (AMD EPYC, Intel Xeon)."]}